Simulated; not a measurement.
{"formula": "SrGa2(P2O7)2", "space_group": "P-1", "property": "elastic stiffness", "method": {"name": "r²SCAN, from the stresses under strains of about 1% with the atoms relaxed, at 0 K", "program": "dft", "known_error": "In our tests of r²SCAN on semiconductors and insulators without moments, the bulk modulus was typically 6% from the measured one (167 crystals), and the shear modulus 4%, mostly too high (57)."}, "notes": ["The constants are the independent ones, in Voigt's notation, with x along a and y in the plane of a and b.", "The first three moduli are a polycrystal's, as Hill's means of Reuss's and Voigt's bounds, and they give the sound speeds and the Debye temperature. The hydrostatic bulk modulus is a single crystal's, in the limit of zero pressure. The minimum conductivity is Cahill's estimate of what vibrations alone would carry in the same solid fully disordered, at high temperature, and isn't the crystal's.", "An elastically stable crystal can still have unstable vibrations.", "The remaining notes are on the crystal's structure and ground state.", "The gap in r²SCAN is typically 20 to 30% too narrow, by our tests."], "structure": {"cell": {"a": 4.741, "b": 7.08, "c": 7.732, "alpha": 90.03, "beta": 87.32, "gamma": 73.15}, "sites": [["Sr", "1a", 0, 0, 0], ["Ga", "1b", 0, 0, 0.5], ["Ga", "1e", 0.5, 0.5, 0], ["P", "2i", 0.0362, 0.3766, 0.2434], ["P", "2i", 0.384, 0.2342, 0.6961], ["O", "2i", 0.0961, 0.1836, 0.3372], ["O", "2i", 0.117, 0.6453, 0.9235], ["O", "2i", 0.1777, 0.103, 0.7008], ["O", "2i", 0.1912, 0.4525, 0.6455], ["O", "2i", 0.317, 0.4319, 0.2072], ["O", "2i", 0.3748, 0.8154, 0.4429], ["O", "2i", 0.4896, 0.2433, 0.8809]], "relaxed_in": "r²SCAN", "starting_structure": "a guess, made by putting other elements into another crystal's structure, and relaxing or resizing it with learned potentials"}, "values": {"bulk_modulus_GPa": 87.7, "shear_modulus_GPa": 51.0, "young_modulus_GPa": 128, "poisson_ratio": 0.26, "elastically_stable": true, "elastic_constants_GPa": {"C11": 179, "C12": 54.5, "C13": 51.9, "C22": 208, "C23": 54.5, "C33": 132, "C44": 58.6, "C55": 58.6, "C66": 37.2, "C14": 3.8, "C15": -15.0, "C16": 19.2, "C24": 16.3, "C25": -16.8, "C26": 9.0, "C34": -14.0, "C35": -0.8, "C36": 15.6, "C45": 7.0, "C46": 4.6, "C56": 4.6}, "density_g_per_cm3": 3.85, "hydrostatic_bulk_modulus_GPa": 82.0, "bulk_modulus_bounds_GPa": [82.0, 93.5], "shear_modulus_bounds_GPa": [47.3, 54.8], "universal_anisotropy_index": 0.93, "bulk_over_shear_modulus": 1.72, "young_moduli_along_x_y_z_GPa": [145, 167, 99.1], "linear_compressibilities_along_x_y_z_per_TPa": [3.87, 2.68, 5.66], "longitudinal_sound_speed_km_per_s": 6.36, "transverse_sound_speed_km_per_s": 3.64, "mean_sound_speed_km_per_s": 4.05, "debye_temperature_K": 529, "minimum_lattice_thermal_conductivity_W_per_m_K": 1.5}, "ground_state": {"method": "r²SCAN", "program": "dft", "energy_above_hull_meV_per_atom": 0, "magnetic_order": "none"}, "run_times": {"this_property": ["r²SCAN relaxation in a fixed cell for the elastic constants, 13 runs (21 atoms, 72 k-points): from 11 s (2 steps) to 24 s (6 steps) on 16 vCPUs (AMD EPYC), summing to 4.2 min."]}}